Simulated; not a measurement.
{"material": "amorphous Si₃₈Al₃₃La₂₉ oxynitride with 8% N", "family": "silicate, aluminate and oxynitride glasses", "design": {"Al": 33, "Mg": 0, "Sr": 0, "La": 29, "Y": 0, "Sc": 0, "Ta": 0, "Ti": 0, "nitrogen": 8}, "nominal_atomic_percent": {"Si": 14.48, "Al": 12.57, "La": 11.05, "O": 56.95, "N": 4.95}, "method": "One small cell of this glass, which a learned potential quenched from the melt. r²SCAN in the DFT code relaxed the atoms without spin, in a cell whose volume the potential had set, and HSE06 was run on the result. A gap lies between a cell's highest filled and lowest empty levels at Γ, so tail and defect states count. The formation energy is from the elements' crystals and O₂ and N₂ molecules, with no correction. The quench is many orders of magnitude faster than any real melt's, and the glass has no hydrogen or pores, so a deposited film may be denser or lighter. This composition may crystallise, unmix or lose nitrogen when it is really melted.", "check_against_measurements": "None of these values has been checked against measurements.", "atoms_in_the_cell": {"Al": 9, "La": 9, "N": 4, "O": 45, "Si": 12}, "shows_crystalline_order": false, "formation_energy_ev_per_atom": -3.092, "r2scan_gap_ev": 3.541, "hse06_gap_ev": 4.621, "relaxation": {"converged": true, "steps": 8, "energy_change_ev": -0.103, "largest_force_left_ev_per_angstrom": 0.05}, "structure_from_the_learned_potential": {"cubic_cell_side_angstrom": 10.329, "positions_angstrom": {"Al": [[7.448, 1.908, 3.331], [8.479, 2.258, 8.663], [0.616, 0.284, 9.236], [1.87, 9.483, 1.233], [6.411, 8.954, 0.746], [6.672, 7.099, 8.555], [1.74, 7.153, 3.038], [6.432, 4.243, 6.928], [7.073, 4.502, 9.983]], "La": [[3.858, 9.9, 8.253], [2.909, 4.173, 4.878], [0.716, 7.27, 6.83], [4.797, 0.022, 4.269], [9.967, 4.067, 2.338], [5.376, 1.936, 0.545], [9.447, 7.53, 0.318], [3.42, 5.018, 1.143], [10.235, 0.61, 4.445]], "N": [[3.297, 6.352, 6.217], [10.006, 3.354, 8.394], [7.34, 2.743, 7.24], [8.98, 1.494, 2.464]], "O": [[6.557, 5.013, 5.385], [2.512, 7.739, 8.365], [9.51, 6.485, 2.492], [3.9, 2.466, 9.044], [9.743, 9.253, 6.203], [4.721, 4.503, 3.482], [1.783, 5.367, 3.075], [3.515, 5.231, 8.776], [6.987, 7.48, 10.249], [9.736, 6.197, 5.198], [7.975, 9.755, 0.812], [0.95, 4.476, 0.348], [5.98, 8.659, 2.458], [5.022, 7.457, 8.12], [5.531, 7.828, 4.893], [1.193, 1.124, 7.833], [0.105, 9.775, 1.319], [1.862, 7.736, 1.386], [7.703, 1.15, 4.964], [5.27, 9.929, 10.169], [3.385, 1.886, 4.228], [7.855, 8.074, 7.715], [7.396, 2.753, 9.967], [10.0, 9.154, 8.742], [6.813, 5.322, 8.371], [0.013, 6.148, 8.774], [8.15, 0.47, 7.64], [7.388, 3.673, 3.266], [6.634, 6.169, 3.027], [3.283, 7.574, 3.744], [3.336, 2.7, 1.622], [8.783, 4.957, 0.072], [0.511, 8.147, 3.931], [1.164, 2.389, 3.087], [2.658, 0.184, 2.451], [9.573, 1.185, 9.985], [2.127, 10.135, 9.966], [5.658, 0.53, 6.499], [4.673, 3.872, 6.881], [5.951, 1.281, 2.727], [5.546, 4.454, 0.509], [3.477, 9.07, 5.914], [8.076, 8.096, 4.051], [0.358, 2.451, 5.76], [2.178, 3.547, 7.27]], "Si": [[0.777, 2.624, 7.311], [7.092, 1.292, 6.512], [3.62, 3.696, 8.075], [3.876, 7.624, 5.244], [3.615, 6.658, 7.876], [9.154, 0.501, 1.137], [6.553, 7.658, 3.602], [9.467, 7.196, 3.974], [10.191, 4.662, 9.46], [6.291, 4.769, 3.825], [2.629, 1.805, 2.766], [8.858, 9.309, 7.544]]}}, "structure_relaxed_by_dft": {"cubic_cell_side_angstrom": 10.329, "positions_angstrom": {"Al": [[7.416, 1.929, 3.336], [8.449, 2.28, 8.655], [0.621, 0.317, 9.218], [1.862, 9.499, 1.239], [6.437, 8.944, 0.726], [6.685, 7.091, 8.545], [1.774, 7.154, 3.029], [6.423, 4.254, 6.932], [7.048, 4.502, 10.009]], "La": [[3.873, 9.863, 8.232], [2.98, 4.178, 4.858], [0.675, 7.215, 6.809], [4.887, 0.054, 4.303], [9.971, 4.039, 2.366], [5.328, 1.922, 0.52], [9.474, 7.534, 0.35], [3.375, 4.971, 1.096], [10.205, 0.584, 4.434]], "N": [[3.309, 6.374, 6.182], [9.974, 3.371, 8.38], [7.323, 2.744, 7.225], [8.936, 1.49, 2.475]], "O": [[6.585, 5.066, 5.419], [2.526, 7.761, 8.339], [9.542, 6.469, 2.479], [3.817, 2.541, 9.074], [9.748, 9.235, 6.204], [4.784, 4.465, 3.524], [1.815, 5.364, 3.058], [3.497, 5.261, 8.737], [6.998, 7.451, 10.247], [9.726, 6.151, 5.175], [8.009, 9.738, 0.777], [0.924, 4.453, 0.358], [6.031, 8.677, 2.45], [5.034, 7.466, 8.107], [5.562, 7.859, 4.878], [1.171, 1.157, 7.81], [0.105, 9.79, 1.429], [1.839, 7.75, 1.38], [7.585, 1.106, 4.96], [5.288, 9.896, 10.132], [3.388, 1.852, 4.251], [7.875, 8.063, 7.708], [7.359, 2.752, 9.956], [10.001, 9.178, 8.748], [6.801, 5.311, 8.386], [0.02, 6.141, 8.812], [8.158, 0.468, 7.637], [7.442, 3.695, 3.326], [6.657, 6.169, 3.032], [3.319, 7.579, 3.714], [3.324, 2.714, 1.676], [8.764, 4.943, 0.098], [0.544, 8.104, 3.961], [1.148, 2.319, 3.081], [2.707, 0.17, 2.433], [9.602, 1.205, 10.019], [2.108, 10.154, 9.972], [5.627, 0.52, 6.59], [4.662, 3.849, 6.863], [5.923, 1.34, 2.699], [5.526, 4.466, 0.527], [3.502, 9.081, 5.891], [8.12, 8.093, 4.016], [0.285, 2.446, 5.748], [2.137, 3.583, 7.227]], "Si": [[0.74, 2.649, 7.284], [7.06, 1.28, 6.539], [3.578, 3.722, 8.049], [3.9, 7.642, 5.214], [3.622, 6.678, 7.84], [9.164, 0.497, 1.155], [6.587, 7.667, 3.593], [9.493, 7.17, 3.96], [10.159, 4.654, 9.478], [6.337, 4.79, 3.859], [2.636, 1.775, 2.794], [8.866, 9.309, 7.549]]}}, "run_times": ["a learned potential's quench at 7 K/ps in LAMMPS, 4 melts to a run, 4 runs (399 atoms): 3,609 to 4,575 s each on 4 vCPUs (AMD EPYC).", "a learned potential's quench of 6 small cells in LAMMPS (79 atoms): 279 s on 4 vCPUs (AMD EPYC).", "r²SCAN relaxation, 6 runs (79 to 81 atoms): 36 to 123 s each on 16 vCPUs (AMD EPYC, Intel Xeon).", "r²SCAN single point, 6 runs (79 to 81 atoms): 11 to 24 s each on 16 vCPUs (Intel Xeon).", "HSE06 single point, 6 runs (79 to 81 atoms): 19 to 34 s each on 16 vCPUs (Intel Xeon)."]}